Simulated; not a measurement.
{"property": "cleavage with guests", "host": "TiN", "host_structure": "rock-salt", "plane": "(1 0 0)", "guest": "S on N sites", "coverage": "2.79 per nm², which is 1 in 4 of the plane's own cells", "series": ["The cleavage of rock-salt TiN on (1 0 0), with guests on N sites, 1 in 4 cells", "The cleavage of rock-salt TiN on (1 0 0), with S on N sites"], "definition": "The guests lie in an ordered sheet at the cut. The work of separation is the energy to part the crystal at a cut, per unit area, and so is the sum of the two new faces' energies. The rigid one moves the two sides apart with no atom relaxed, and the traction is its slope with the opening. The relaxed work's change for each guest is the guest's energy on the new face less that in the crystal, which is the segregation energy in Rice and Wang's theory of embrittlement. A negative one weakens the crystal. The number of guests is fixed, as in a fast fracture, and every cell is neutral. The relaxed work takes them from their lowest form in the crystal to their lowest on a face, and the rigid one parts the crystal as it has relaxed around them. The rigid values are those of one cut. The cut one layer further along, or one that leaves the guests on the other half, can be weaker. Other defects of the same atoms in the crystal, such as an interstitial guest beside a vacancy, weren't searched, and may be lower. The z axis is the plane's normal, so a slab's upper face is (1 0 0).", "method": "r²SCAN in VASP 6.6.1 (a patched build), on 48 sites that are 12.7 Å thick, in a cell of 5.98 × 5.98 Å, with about 12.5 Å of vacuum once they're apart. The learned potential PET-MAD ranked the plane's cuts, of which r²SCAN's lowest was taken, and searched the clean faces for a reconstruction in this cell. It then relaxed the guest from the faces' outermost N sites, and from each sort of N site in the crystal, in 22 relaxations. r²SCAN relaxed the lowest forms, and every value and structure here is DFT's. In the crystal the plane's lattice and the cell's lean were held, and its height relaxed on the coarser mesh, so the traction at no opening isn't quite zero. The guest was given no moment of its own in its relaxations. In the guest's relaxations, the host's own atoms were given moments only on a face whose clean form has some. Proposed forms in which a layer peels off were left out, since in a metastable crystal they begin another phase. So were clean faces on which the search's heat or hard shakes had put an atom on another element's site, or sunk one metal below another, which takes diffusion. The slab's middle, with 16 of its atoms, was held as in the crystal. The rest was relaxed on 16 k-points, and the energy is on 49 k-points, with Methfessel–Paxton smearing of 0.2 eV and, where its faces differ, a dipole correction. A relaxation had that only if the slab has a gap and its two vacuum levels differ by over 1 eV. The closed cell has the same points in the plane, and its cut was opened by lengthening its third vector, with fewer points along that as it opens, which can move the curve's tail by up to 3% of the work. All values are from plane waves to 600 eV and the PAW datasets Ti_sv_GW, N_GW_new and S_h. Stresses were corrected for the basis's Pulay stress. Moments, parallel on each face, were tried on any d elements among the atoms that lose bonds, and then also on any C or N that loses about three or more. A magnetic state is given if it's over 4 meV lower, so where moments are just setting in, a traction can be too high by a few per cent of the peak. PBEsol, RPBE and r²SCAN+rVV10 repeated the key energies, and the traction at r²SCAN's peak, as single points on its structures, strained to their own lattices, but for r²SCAN+rVV10, which is on r²SCAN's. The other functionals had the starting moments of r²SCAN's magnetic states, and tried no others. Bader's charges are from critic2. Neighbours are listed out to 2.58 Å, or to 1.22 times the nearest one's distance if that is more, and gaps are those on the k-mesh. There is no spin–orbit coupling, zero-point motion or temperature.", "known_errors": "Values of this sort haven't been checked against measurements. In a few tests, a finer k-mesh, a thicker slab or single points in a second code, our DFT code, moved a guest's change in the relaxed work by about 0.01 eV, or under 1% of its cell's work. A harder search of 9 random cases moved none by over 0.01 eV. Those forms are included, but a face, or a guest on a site, may have a lower one too. The changes in the rigid work and the traction depend far more on the guest's form, and on how it lies to the cut: with N in AlN, two equally low forms give the first as 0.0 and −1.0 eV. ", "change_in_the_relaxed_work_eV_per_guest": {"r2SCAN": -3.56, "PBEsol": -3.42, "RPBE": -3.33, "r2SCAN+rVV10": -3.55}, "agreement_on_that_change": "The methods agree on the sign. They span 0.23 eV, or 7% of their mean size.", "change_in_the_relaxed_work_percent": {"r2SCAN": -53.9, "PBEsol": -52.0, "RPBE": -71.6, "r2SCAN+rVV10": -44.4}, "change_in_the_rigid_work_eV_per_guest": {"r2SCAN": -1.28, "PBEsol": -1.18, "RPBE": -1.17, "r2SCAN+rVV10": -1.29}, "change_in_the_peak_traction_percent": {"r2SCAN": -15.0, "PBEsol": -13.7, "RPBE": -16.7, "r2SCAN+rVV10": -14.1}, "agreement_on_the_traction's_change": "The methods agree on the sign. They span 3 percentage points, or 20% of their mean size.", "relaxed_work_of_separation_J_per_m2": {"with_guests": {"r2SCAN": 1.363, "PBEsol": 1.429, "RPBE": 0.581, "r2SCAN+rVV10": 1.988}, "clean": {"r2SCAN": 2.96, "PBEsol": 2.98, "RPBE": 2.04, "r2SCAN+rVV10": 3.58}}, "peak_traction_GPa": {"with_guests": {"r2SCAN": 27.2, "PBEsol": 28.9, "RPBE": 22.4, "r2SCAN+rVV10": 29.2}, "clean": {"r2SCAN": 32.0, "PBEsol": 33.5, "RPBE": 26.9, "r2SCAN+rVV10": 34.0}}, "cut": {"bonds_broken_in_the_cell": "8 Ti–N of 2.12 Å", "outermost_atoms": "4 Ti + 4 N on both faces", "gap_between_its_atomic_planes_ang": 2.12}, "perfect_crystal_r2SCAN": {"space_group": "Fm-3m (225)", "conventional_cell_to_which_the_indices_refer": {"a_ang": 4.231}, "atoms": [{"element": "Ti", "neighbours_ang": "6 N at 2.116", "bader_charge_e": 1.83}, {"element": "N", "neighbours_ang": "6 Ti at 2.116", "bader_charge_e": -1.83}]}, "guest_in_the_crystal_r2SCAN": {"distance_from_the_cut's_middle_ang": 1.09, "neighbours_ang": "4 Ti at 2.289, 2 Ti at 2.363", "bader_charge_e": -1.32, "expansion_along_the_normal_on_the_coarser_mesh_ang": 0.18, "that_on_the_finer_mesh_estimated_from_its_remaining_stress_ang": 0.13, "starts_on_the_coarser_mesh": [{"start": "one of the search's", "ended": "as the one given"}], "structure": {"cell_ang": [[5.984, 0.0, 0.0], [0.0, 5.984, 0.0], [0.0, 0.0, 12.874]], "atoms_ang": ["Ti 2.992 2.992 1.090", "N -1.496 1.496 1.097", "Ti 4.486 4.491 3.238", "N 0.000 2.992 3.294", "Ti 5.984 5.984 5.364", "N 1.503 4.495 5.364", "Ti 7.483 7.478 7.490", "N 2.992 5.984 7.490", "Ti 8.976 8.976 9.638", "N 4.488 7.480 9.631", "Ti 10.349 10.595 11.801", "Ti 2.992 5.984 1.105", "N -1.496 4.488 1.097", "Ti 4.486 7.478 3.238", "N 0.000 5.984 3.232", "Ti 5.984 8.976 5.364", "N 1.503 7.473 5.364", "Ti 7.483 10.475 7.490", "N 2.992 8.976 7.496", "Ti 8.976 11.968 9.623", "N 4.488 10.472 9.631", "Ti 10.349 13.341 11.801", "N 5.984 11.968 11.801", "Ti 5.984 2.992 1.290", "N 1.496 1.496 1.097", "Ti 7.483 4.491 3.238", "N 2.992 2.992 3.232", "Ti 8.976 5.984 5.364", "N 4.481 4.495 5.364", "Ti 10.470 7.478 7.490", "N 5.984 5.984 7.496", "Ti 11.968 8.976 9.438", "N 7.480 7.480 9.631", "Ti 13.587 10.595 11.801", "N 8.976 8.976 11.801", "Ti 5.984 5.984 1.090", "N 1.496 4.488 1.097", "Ti 7.483 7.478 3.238", "N 2.992 5.984 3.238", "Ti 8.976 8.976 5.364", "N 4.481 7.473 5.364", "Ti 10.470 10.475 7.490", "N 5.984 8.976 7.434", "Ti 11.968 11.968 9.638", "N 7.480 10.472 9.631", "Ti 13.587 13.341 11.801", "N 8.976 11.968 11.801", "S 5.984 8.976 11.801"]}}, "guest_on_a_face_r2SCAN": {"face": "upper", "height_over_the_host's_outermost_atom_ang": 1.12, "neighbours_ang": "4 Ti at 2.529", "bader_charge_e": -1.27, "work_function_eV": {"upper_face": 3.89, "lower_face": 2.75}, "starts_on_the_coarser_mesh": [{"start": "one of the search's", "ended": "as the one given"}], "structure": {"cell_ang": [[5.984, 0.0, 0.0], [0.0, 5.984, 0.0], [0.0, 0.0, 23.1]], "atoms_ang": ["Ti 2.993 2.992 6.371", "N -1.495 1.496 6.205", "Ti 4.487 4.489 8.380", "N 0.001 2.992 8.363", "Ti 5.985 5.984 10.481", "N 1.497 4.488 10.481", "Ti 7.481 7.480 12.597", "N 2.993 5.984 12.597", "Ti 8.977 8.976 14.701", "N 4.490 7.481 14.729", "Ti 10.424 10.520 16.738", "Ti 2.993 5.984 6.375", "N -1.495 4.487 6.205", "Ti 4.487 7.478 8.380", "N 0.001 5.984 8.361", "Ti 5.985 8.976 10.481", "N 1.497 7.480 10.481", "Ti 7.481 10.472 12.597", "N 2.993 8.976 12.597", "Ti 8.977 11.968 14.668", "N 4.490 10.471 14.729", "Ti 10.424 13.415 16.738", "N 5.985 11.968 16.834", "Ti 5.985 2.992 6.374", "N 1.496 1.496 6.205", "Ti 7.482 4.489 8.380", "N 2.993 2.992 8.361", "Ti 8.977 5.984 10.481", "N 4.489 4.488 10.481", "Ti 10.473 7.480 12.597", "N 5.985 5.984 12.597", "Ti 11.969 8.976 14.610", "N 7.480 7.481 14.729", "Ti 13.514 10.520 16.738", "N 8.977 8.976 16.834", "Ti 5.985 5.984 6.371", "N 1.496 4.487 6.205", "Ti 7.482 7.478 8.380", "N 2.993 5.984 8.360", "Ti 8.977 8.976 10.481", "N 4.489 7.480 10.481", "Ti 10.473 10.472 12.597", "N 5.985 8.976 12.597", "Ti 11.969 11.968 14.701", "N 7.480 10.471 14.729", "Ti 13.514 13.415 16.738", "N 8.977 11.968 16.888", "S 5.985 8.976 18.011"]}}, "clean_slab_r2SCAN": {"work_function_eV": 2.76, "largest_move_from_the_crystal's_sites_ang": 0.13}, "rigid_opening_with_guests_r2SCAN": {"columns": ["opening_ang", "energy_J_per_m2", "traction_GPa"], "rows": ["0 | 0.0 | 1.34", "0.25 | 0.418 | 25.3", "0.37 | 0.739 | 27.2", "0.45 | 0.955 | 26.7", "0.65 | 1.453 | 22.3", "0.9 | 1.917 | 15.5", "1.4 | 2.446 | 6.64", "2.2 | 2.776 | 2.38", "apart | 3.067 | –"]}, "rigid_opening_clean_r2SCAN": {"columns": ["opening_ang", "energy_J_per_m2", "traction_GPa"], "rows": ["0 | 0.0 | -0.44", "0.25 | 0.461 | 29.4", "0.38 | 0.867 | 32.0", "0.45 | 1.091 | 31.7", "0.65 | 1.693 | 27.5", "0.9 | 2.293 | 19.7", "1.4 | 2.967 | 8.1", "2.2 | 3.341 | 2.48", "apart | 3.642 | –"]}, "run_times": ["r²SCAN relaxation of the crystal, in VASP (2 atoms): 165 s on 16 vCPUs (AMD EPYC).", "a search of cuts and their faces on the learned potential PET-MAD (12 atoms): 107 s on 16 vCPUs (AMD EPYC).", "r²SCAN relaxation of a slab, in VASP (12 atoms): 545 s on 16 vCPUs (AMD EPYC).", "r²SCAN trial of moments, in VASP (12 atoms): 229 s on 16 vCPUs (AMD EPYC).", "r²SCAN relaxation of a slab, from a shake, in VASP (12 atoms): 554 s on 16 vCPUs (AMD EPYC).", "a search of faces in a wider cell on the learned potential PET-MAD (48 atoms): 321 s on 16 vCPUs (Intel Xeon).", "r²SCAN relaxation of a slab, in VASP, 2 runs (48 atoms): 872 to 2,028 s each on 32 vCPUs (AMD EPYC, Intel Xeon).", "r²SCAN trial of moments, in VASP (48 atoms): 2,913 s on 32 vCPUs (Intel Xeon).", "r²SCAN relaxation of a slab, from a shake, in VASP (48 atoms): 5,704 s on 32 vCPUs (AMD EPYC).", "a search of a guest's sites on the learned potential PET-MAD (48 atoms): 110 s on 16 vCPUs (Intel Xeon).", "r²SCAN single point of the closed cell, in VASP, 3 runs (48 atoms): 550 to 1,083 s each on 32 vCPUs (AMD EPYC, Intel Xeon).", "r²SCAN single point of a slab, in VASP, 4 runs (48 atoms): 1,246 to 4,426 s each on 32 vCPUs (AMD EPYC, Intel Xeon).", "r²SCAN single point of a partly opened cut, in VASP, 14 runs (48 atoms): 831 to 1,517 s each on 32 vCPUs (AMD EPYC, Intel Xeon).", "PBEsol relaxation of the crystal, in VASP (2 atoms): 27 s on 16 vCPUs (AMD EPYC).", "PBEsol single point of the closed cell, in VASP, 2 runs (48 atoms): 704 to 719 s each on 32 vCPUs (AMD EPYC).", "PBEsol single point of a slab, in VASP, 4 runs (48 atoms): 696 to 985 s each on 32 vCPUs (AMD EPYC).", "PBEsol single point of a partly opened cut, in VASP, 2 runs (48 atoms): 606 to 617 s each on 32 vCPUs (Intel Xeon).", "RPBE relaxation of the crystal, in VASP (2 atoms): 20 s on 16 vCPUs (AMD EPYC).", "RPBE single point of the closed cell, in VASP, 2 runs (48 atoms): 833 to 865 s each on 32 vCPUs (AMD EPYC).", "RPBE single point of a slab, in VASP, 4 runs (48 atoms): 905 to 984 s each on 32 vCPUs (AMD EPYC).", "RPBE single point of a partly opened cut, in VASP, 2 runs (48 atoms): 717 to 990 s each on 32 vCPUs (AMD EPYC).", "r²SCAN+rVV10 single point of the closed cell, in VASP, 2 runs (48 atoms): 724 to 923 s each on 32 vCPUs (AMD EPYC, Intel Xeon).", "r²SCAN+rVV10 single point of a slab, in VASP, 4 runs (48 atoms): 1,050 to 3,206 s each on 32 vCPUs (AMD EPYC, Intel Xeon).", "r²SCAN+rVV10 single point of a partly opened cut, in VASP, 2 runs (48 atoms): 1,171 to 1,867 s each on 32 vCPUs (AMD EPYC).", "r²SCAN relaxation of the crystal with its guest, in VASP (48 atoms): 3,015 s on 32 vCPUs (AMD EPYC)."]}